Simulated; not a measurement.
{"material": "P6₃/mmc ZrNi₃(10-10) on Cmc2₁ Si₂N₂O(010)", "family": "metals on semiconductors and insulators", "design": {"substrate": "Si2N2O", "film": "ZrNi3", "fit": 1}, "method": "One abrupt interface between two stoichiometric slabs in vacuum, at 0 K, with the film strained to the substrate. Indices are on the axes of each space group's standard setting. Each crystal was relaxed beforehand in r²SCAN+rVV10 in VASP. The learned potential PET-MAD ranked its faces and endings, and with D3 chose the arrangement, and but for magnetic metals and some other magnets set the film's thinning and inner displacements and each slab's far face, which DFT holds as they are. r²SCAN+rVV10 in our DFT code (PAW, 480 eV, dipole correction) relaxed up to 6 Å on each side of the interface, and the same atoms of each slab alone, for up to three pairs of endings. The values are those of the pair with the highest work of separation less the cost of its two cuts, which is the potential's less what the bare slabs gain in DFT. Band edges are those of the unstrained bulk crystals in HSE06, plus any spin–orbit shift from r²SCAN in VASP, lined up by the atoms' potentials in each slab's middle, and followed to the interface along any field there.", "check_against_measurements": {"summary": "The barriers were compared with published measurements on 249 pairs, whatever face was measured and with a pair's two barriers related by its measured gap, and were 0.45 eV off for electrons and 0.53 for holes (root mean square), with the largest misses on wide gaps. Their differences between two substrates under one metal beat predicting none, though for electrons only narrowly without the gaps of over 5 eV, but those between two metals on one substrate didn't: they were 0.44 eV off against 0.38, though 70% of those measured at 0.2 eV or more had the right sign. The works were compared with those of 62 pairs, mostly from liquid drops on ceramics or glass and then raised by 28% (the median by which the solid metals' calculated surface energies exceed their liquids' measured surface tensions), and were 0.76 J/m² too high on average, most of all on nitrides, SiC and diamond, and their differences were worse than predicting none (1.04 against 0.54 J/m²). The dipole is unchecked. Where two metals' barriers were calculated to differ by 0.65 eV or more, the measured difference was typically a third of that, so a ranking of metals is the calculation's, and may not hold in real contacts. The 25 electron barriers that were calculated at 0.6 eV or less, with 1.5 eV or more for holes, were 0.5 eV too low on average. About a fifth of the library was added after this comparison: most of its magnets, ordered alloys and semimetals, every crystal of over 24 atoms, and those with Pr, Nd or a noble gas. Eleven electron barriers with those metals, seven of them Cr's, were then 0.77 eV off, or 0.43 without Cr on BN, which was 2.2 eV too low. Three more were stopped unfinished.", "properties": {"electron barrier": {"bar": "missed, with an error in a change of substrate of 0.63 eV, against a bar of 0.40 and 1.31 for predicting no change", "least_change_taken_as_resolved": "0.65 eV"}, "hole barrier": {"bar": "missed, with an error in a change of substrate of 0.80 eV, against a bar of 0.40 and 1.71 for predicting no change", "least_change_taken_as_resolved": "0.8 eV"}}, "failed": {"a barrier's change between two metals on one substrate": "an error of 0.44 eV, against a bar of 0.40 and 0.38 for predicting no change", "work of separation": "an error in a change of 1.04 J/m², against a bar of 0.45 and 0.54 for predicting no change"}}, "known_limit": "Against measurements of liquid metals on crystals with a gap, this method's works of separation did worse than predicting no change. They are those of ideal, clean faces, and can be many times the measured ones, above all on diamond, SiC and nitrides.", "warnings": ["Nothing tests how far the two crystals would react in time, or whether this interface could be grown. Other faces, endings or oxygen contents can give very different values."], "substrate": {"formula": "Si2N2O", "space_group": "Cmc2_1", "lattice_lengths_A": [8.874, 5.489, 4.849], "face": "(010)", "cells_in_the_ending": 1, "outer_planes_before_relaxing": "Si₂N₂, O at 0.5 Å, O at 0.9 Å, Si₂N₂ at 1.3 Å", "on_the_relaxed_bare_face": "each element's outermost atom lies at a depth of 0.0 Å for N, 0.0 Å for O and 0.4 Å for Si", "hse06_gap_eV": 6.65, "r2scan_rvv10_gap_without_spin_orbit_coupling_eV": 5.54, "spin_orbit_coupling_included": false, "bare_ionisation_energy_eV": 7.92, "bare_electron_affinity_eV": 1.27}, "film": {"formula": "ZrNi3", "space_group": "P6_3/mmc", "lattice_lengths_A": [5.248, 5.248, 4.263], "face": "(10-10)", "cells_in_the_ending": 1, "outer_planes_before_relaxing": "ZrNi, Ni₂ at 0.8 Å, Ni₂ at 2.2 Å, ZrNi at 3.0 Å", "on_the_relaxed_bare_face": "each element's outermost atom lies at a depth of 0.0 Å for Zr and 0.2 Å for Ni", "note": "The lattice lengths are the unstrained crystal's, and the bare levels the strained film's.", "bare_work_function_eV": 3.88}, "fit": "4 cells of ZrNi₃(10-10) on 2 of Si₂N₂O(010), with [1-21-6] along [001], in 86.1 Å² and 236 atoms; the film is strained by +1.1% and −4.8% in the plane and +1.7% along its normal", "values": {"electron_barrier_eV": 3.84, "hole_barrier_eV": 2.81, "work_of_separation_J_per_m2": 2.75, "shortest_distance_across_A": 1.9, "interface_dipole_eV": -1.22}, "standard_errors": {}, "definitions": {"electron_barrier_eV": "The substrate's conduction edge less the Fermi level.", "hole_barrier_eV": "The Fermi level less the substrate's valence edge.", "work_of_separation_J_per_m2": "The energy to part the interface into two relaxed slabs, with the film still strained.", "shortest_distance_across_A": "The shortest distance between an atom of the substrate and one of the film.", "interface_dipole_eV": "How far joining raises the film's levels against the substrate's, from where a common vacuum level puts them."}, "search": ["the learned potential PET-MAD, with D3's dispersion, relaxed 32 placings of 4 pairs of endings, and has a work of separation of 2.79 J/m² for this one", "Si₂N₂O ends, before relaxing and in one cell of its face, in Si₂N₂, O at 0.5 Å, O at 0.9 Å, Si₂N₂ at 1.3 Å", "ZrNi₃ ends, before relaxing and in one cell of its face, in ZrNi, Ni₂ at 0.8 Å, Ni₂ at 2.2 Å, ZrNi at 3.0 Å"], "other_endings": ["in the same DFT with ZrNi₃ ending in Ni₂, ZrNi at 0.8 Å, ZrNi at 2.4 Å, which ranks 0.21 J/m² behind: electron barrier 3.99 eV, hole barrier 2.66 eV, dipole −0.30 eV and work of separation 2.62 J/m², with a bare work function of 4.96 eV for ZrNi₃ and Ni–N nearest across (its joined cell's furthest atom, of O, moved 0.86 Å)", "in the same DFT with Si₂N₂O ending in O, Si₂N₂ at 0.4 Å, Si₂N₂ at 1.9 Å, O at 2.3 Å, which ranks 0.33 J/m² behind: electron barrier 3.95 eV, hole barrier 2.70 eV, dipole −0.82 eV and work of separation 2.62 J/m², with a bare ionisation energy of 7.41 eV for Si₂N₂O and Ni–N nearest across (its joined cell's furthest atom, of Zr, moved 0.62 Å)"], "bonding": "shortest distance across 1.90 Å (Ni–N, the film's atom first); contacts within 1.17 times their covalent radii and 0.7 Å of both atoms' shortest: Ni–N 3.5 per nm² at 1.90–2.18 Å, Zr–N 4.6 per nm² at 2.08–2.82 Å, Ni–Si 8.1 per nm² at 2.30–2.75 Å, Zr–O 2.3 per nm² at 2.43–2.51 Å, Zr–Si 2.3 per nm² at 2.71–2.72 Å", "structure": {"cell_A": [[-9.698, 0.0, 0.0], [-4.849, -8.874, 0.0], [0.0, 0.0, 44.8]], "symbols": "N N Si Si O O Si Si N N N N Si Si O O Si Si N N N N Si Si O O Si Si N N N N Si Si O O Si Si N N N N Si Si O O Si Si N N N N Si Si O O Si Si N N N N Si Si O O Si Si N N N N Si Si O O Si Si N N N N Si Si O O Si Si N N N N Si Si O O Si Si N N N N Si Si O O Si Si N N N N Si Si O O Si Si N N N N Si Si O O Si Si N N N N Si Si O O Si Si N N Zr Ni Ni Ni Ni Ni Ni Zr Zr Ni Ni Ni Ni Ni Ni Zr Zr Ni Ni Ni Ni Ni Ni Zr Zr Ni Ni Ni Ni Ni Ni Zr Zr Ni Ni Ni Ni Ni Ni Zr Zr Ni Ni Ni Ni Ni Ni Zr Zr Ni Ni Ni Ni Ni Ni Zr Zr Ni Ni Ni Ni Ni Ni Zr Zr Ni Ni Ni Ni Ni Ni Zr Zr Ni Ni Ni Ni Ni Ni Zr Zr Ni Ni Ni Ni Ni Ni Zr Zr Ni Ni Ni Ni Ni Ni Zr", "substrate_atoms": 140, "positions_from_the_learned_potential_A": [[-6.55, -2.57, 6.59], [-6.55, -6.3, 6.6], [-5.05, -2.98, 6.95], [-5.05, -5.89, 6.95], [-9.28, -4.44, 6.58], [-7.17, -8.87, 7.49], [-7.26, -1.6, 7.76], [-7.26, -7.27, 7.76], [-8.93, -2.06, 7.97], [-8.93, -6.82, 7.98], [-6.53, -6.98, 9.34], [-6.53, -1.9, 9.34], [-4.85, -7.3, 9.47], [-4.85, -1.57, 9.47], [-4.54, -0.0, 9.71], [-7.03, -4.44, 10.21], [-7.27, -6.02, 10.56], [-7.27, -2.86, 10.56], [-8.95, -6.38, 10.71], [-8.95, -2.49, 10.71], [-6.52, -2.51, 12.07], [-6.52, -6.37, 12.07], [-4.85, -2.87, 12.22], [-4.85, -6.0, 12.22], [-9.44, -4.44, 12.56], [-2.17, 0.0, 12.97], [-7.27, -1.57, 13.31], [-7.27, -7.31, 13.31], [-8.95, -1.93, 13.45], [-8.95, -6.94, 13.45], [-6.52, -6.94, 14.82], [-6.52, -1.93, 14.82], [-4.85, -7.31, 14.97], [-4.85, -1.57, 14.97], [-4.59, 0.0, 15.31], [-7.02, -4.44, 15.71], [-7.27, -6.0, 16.05], [-7.27, -2.87, 16.05], [-8.95, -6.37, 16.2], [-8.95, -2.51, 16.2], [-6.52, -2.51, 17.56], [-6.52, -6.37, 17.56], [-4.85, -2.87, 17.71], [-4.85, -6.0, 17.71], [-9.44, -4.44, 18.05], [-2.17, 0.0, 18.45], [-7.27, -1.57, 18.79], [-7.27, -7.31, 18.79], [-8.95, -1.93, 18.94], [-8.95, -6.94, 18.94], [-6.54, -6.97, 20.31], [-6.51, -1.92, 20.32], [-4.87, -7.33, 20.44], [-4.84, -1.55, 20.45], [-9.43, -0.01, 20.8], [-6.98, -4.45, 21.14], [-7.3, -5.99, 21.52], [-7.22, -2.89, 21.54], [-9.0, -6.28, 21.62], [-8.91, -2.58, 21.64], [-6.44, -2.6, 23.08], [-6.6, -6.33, 23.05], [-4.76, -2.93, 23.18], [-4.9, -6.05, 23.18], [-9.4, -4.5, 23.63], [-7.19, -0.11, 23.37], [-7.18, -1.51, 24.24], [-7.47, -7.19, 24.35], [-8.8, -2.11, 24.37], [-9.16, -7.23, 24.23], [-1.7, -2.57, 6.59], [-11.4, -6.3, 6.6], [-9.9, -2.98, 6.95], [-9.9, -5.89, 6.95], [-4.43, -4.44, 6.58], [-12.02, -8.87, 7.49], [-2.41, -1.6, 7.76], [-12.11, -7.27, 7.76], [-4.08, -2.06, 7.97], [-4.08, -6.82, 7.98], [-11.38, -6.98, 9.34], [-1.68, -1.9, 9.34], [-9.7, -7.3, 9.47], [-9.7, -1.57, 9.47], [-9.39, -0.0, 9.71], [-11.88, -4.44, 10.21], [-12.12, -6.02, 10.56], [-2.42, -2.86, 10.56], [-4.1, -6.38, 10.71], [-4.1, -2.49, 10.71], [-1.68, -2.51, 12.07], [-11.37, -6.37, 12.07], [-9.7, -2.87, 12.22], [-9.7, -6.0, 12.22], [-4.59, -4.44, 12.56], [-7.02, 0.0, 12.97], [-2.43, -1.57, 13.31], [-12.12, -7.31, 13.31], [-4.1, -1.93, 13.45], [-4.1, -6.94, 13.45], [-11.37, -6.94, 14.82], [-1.68, -1.93, 14.82], [-9.7, -7.31, 14.97], [-9.7, -1.57, 14.97], [-9.44, 0.0, 15.31], [-11.87, -4.44, 15.71], [-12.12, -6.0, 16.05], [-2.43, -2.87, 16.05], [-4.1, -6.37, 16.2], [-4.1, -2.51, 16.2], [-1.68, -2.51, 17.56], [-11.37, -6.37, 17.56], [-9.7, -2.87, 17.71], [-9.7, -6.0, 17.71], [-4.59, -4.44, 18.05], [-7.02, 0.0, 18.45], [-2.43, -1.57, 18.79], [-12.12, -7.31, 18.79], [-4.1, -1.93, 18.94], [-4.1, -6.94, 18.94], [-11.4, -6.92, 20.32], [-1.66, -1.92, 20.32], [-9.72, -7.29, 20.44], [-9.68, -1.58, 20.45], [-9.46, -8.85, 20.79], [-11.86, -4.4, 21.26], [-12.18, -5.96, 21.54], [-2.39, -2.82, 21.58], [-4.15, -6.35, 21.64], [-4.07, -2.49, 21.67], [-1.58, -2.45, 23.09], [-11.47, -6.29, 23.11], [-9.65, -2.9, 23.14], [-9.76, -6.09, 23.15], [-4.5, -4.5, 23.5], [-6.82, -8.76, 24.1], [-2.23, -1.55, 24.47], [-12.2, -7.57, 24.14], [-3.9, -2.07, 24.39], [-4.13, -7.02, 24.36], [-6.24, -2.41, 38.22], [-5.03, -4.63, 38.01], [-5.07, -0.12, 37.43], [-3.78, -2.48, 37.43], [-5.61, -3.55, 35.97], [-6.88, -1.27, 35.97], [-3.22, -3.52, 35.24], [-4.43, -1.3, 35.18], [-7.46, -0.19, 33.63], [-6.25, -2.41, 33.51], [-3.86, -2.36, 32.79], [-4.99, -0.25, 32.79], [-6.81, -1.36, 31.38], [-5.68, -3.47, 31.38], [-4.44, -1.3, 30.66], [-3.23, -3.52, 30.54], [-6.26, -2.42, 29.01], [-5.04, -4.64, 28.9], [-5.1, -0.03, 28.25], [-3.83, -2.41, 28.22], [-5.71, -3.63, 26.77], [-7.03, -1.48, 26.53], [-10.35, -7.57, 25.73], [-4.65, -1.1, 26.09], [-2.61, -0.19, 38.22], [-1.39, -2.41, 38.01], [-6.29, -6.77, 37.43], [-9.84, -0.27, 37.43], [-1.97, -1.33, 35.97], [-8.1, -7.92, 35.97], [-9.28, -1.3, 35.24], [-5.64, -7.96, 35.18], [-8.67, -6.85, 33.63], [-2.61, -0.19, 33.51], [-0.23, -0.14, 32.79], [-6.21, -6.9, 32.79], [-8.03, -8.01, 31.38], [-2.04, -1.25, 31.38], [-5.62, -7.96, 30.65], [-9.26, -1.31, 30.51], [-2.61, -0.18, 29.03], [-1.41, -2.39, 28.95], [-6.22, -6.86, 28.24], [-9.82, -0.3, 28.14], [-1.99, -1.4, 26.76], [-8.09, -7.86, 26.86], [-6.83, -5.91, 26.18], [-5.37, -8.02, 25.86], [-3.82, -6.84, 38.22], [-7.46, -0.19, 38.01], [-2.65, -4.55, 37.43], [-11.05, -6.92, 37.43], [-12.88, -7.99, 35.97], [-4.46, -5.71, 35.97], [-10.49, -7.96, 35.24], [-11.7, -5.74, 35.18], [-5.03, -4.63, 33.63], [-3.82, -6.85, 33.51], [-11.14, -6.8, 32.79], [-2.57, -4.68, 32.79], [-4.39, -5.79, 31.38], [-12.95, -7.91, 31.38], [-11.71, -5.73, 30.65], [-10.52, -7.95, 30.54], [-3.77, -6.87, 28.96], [-7.46, -0.25, 28.84], [-2.7, -4.52, 28.14], [-11.06, -6.83, 28.1], [-12.56, -8.11, 26.68], [-4.46, -5.62, 26.77], [-3.33, -3.35, 26.06], [-11.76, -5.46, 25.84], [-9.88, -4.63, 38.22], [-8.67, -6.85, 38.01], [-8.71, -2.33, 37.43], [-7.41, -4.7, 37.43], [-9.24, -5.77, 35.97], [-10.52, -3.49, 35.97], [-6.85, -5.74, 35.24], [-8.06, -3.52, 35.18], [-1.4, -2.41, 33.63], [-9.88, -4.63, 33.51], [-7.5, -4.58, 32.79], [-8.63, -2.47, 32.79], [-10.45, -3.58, 31.38], [-9.32, -5.69, 31.38], [-8.07, -3.53, 30.66], [-6.84, -5.74, 30.54], [-9.9, -4.62, 29.02], [-8.67, -6.83, 28.98], [-8.7, -2.43, 28.15], [-7.42, -4.71, 28.18], [-9.25, -5.78, 26.85], [-10.58, -3.45, 26.8], [-9.4, -1.45, 26.05], [-8.21, -3.83, 25.7]], "relaxed_positions_A": [[-6.55, -2.57, 6.59], [-6.55, -6.3, 6.6], [-5.05, -2.98, 6.95], [-5.05, -5.89, 6.95], [-9.28, -4.44, 6.58], [-7.17, -8.87, 7.49], [-7.26, -1.6, 7.76], [-7.26, -7.27, 7.76], [-8.93, -2.06, 7.97], [-8.93, -6.82, 7.98], [-6.53, -6.98, 9.34], [-6.53, -1.9, 9.34], [-4.85, -7.3, 9.47], [-4.85, -1.57, 9.47], [-4.54, -0.0, 9.71], [-7.03, -4.44, 10.21], [-7.27, -6.02, 10.56], [-7.27, -2.86, 10.56], [-8.95, -6.38, 10.71], [-8.95, -2.49, 10.71], [-6.52, -2.51, 12.07], [-6.52, -6.37, 12.07], [-4.85, -2.87, 12.22], [-4.85, -6.0, 12.22], [-9.44, -4.44, 12.56], [-2.17, 0.0, 12.97], [-7.27, -1.57, 13.31], [-7.27, -7.31, 13.31], [-8.95, -1.93, 13.45], [-8.95, -6.94, 13.45], [-6.52, -6.94, 14.82], [-6.52, -1.93, 14.82], [-4.85, -7.31, 14.97], [-4.85, -1.57, 14.97], [-4.59, 0.0, 15.31], [-7.02, -4.44, 15.71], [-7.27, -6.0, 16.05], [-7.27, -2.87, 16.05], [-8.95, -6.37, 16.2], [-8.95, -2.51, 16.2], [-6.52, -2.51, 17.56], [-6.52, -6.37, 17.56], [-4.85, -2.87, 17.71], [-4.85, -6.0, 17.71], [-9.44, -4.44, 18.05], [-2.17, 0.0, 18.45], [-7.27, -1.57, 18.79], [-7.27, -7.31, 18.79], [-8.95, -1.93, 18.94], [-8.95, -6.94, 18.94], [-6.54, -6.98, 20.32], [-6.51, -1.92, 20.31], [-4.86, -7.33, 20.44], [-4.83, -1.55, 20.46], [-9.41, -0.01, 20.81], [-6.97, -4.45, 21.14], [-7.29, -6.0, 21.52], [-7.21, -2.9, 21.54], [-8.99, -6.3, 21.64], [-8.9, -2.57, 21.65], [-6.44, -2.62, 23.09], [-6.59, -6.33, 23.07], [-4.75, -2.93, 23.19], [-4.88, -6.05, 23.19], [-9.38, -4.51, 23.63], [-7.22, -0.13, 23.33], [-7.19, -1.51, 24.23], [-7.47, -7.18, 24.36], [-8.79, -2.13, 24.38], [-9.18, -7.23, 24.27], [-1.7, -2.57, 6.59], [-11.4, -6.3, 6.6], [-9.9, -2.98, 6.95], [-9.9, -5.89, 6.95], [-4.43, -4.44, 6.58], [-12.02, -8.87, 7.49], [-2.41, -1.6, 7.76], [-12.11, -7.27, 7.76], [-4.08, -2.06, 7.97], [-4.08, -6.82, 7.98], [-11.38, -6.98, 9.34], [-1.68, -1.9, 9.34], [-9.7, -7.3, 9.47], [-9.7, -1.57, 9.47], [-9.39, -0.0, 9.71], [-11.88, -4.44, 10.21], [-12.12, -6.02, 10.56], [-2.42, -2.86, 10.56], [-4.1, -6.38, 10.71], [-4.1, -2.49, 10.71], [-1.68, -2.51, 12.07], [-11.37, -6.37, 12.07], [-9.7, -2.87, 12.22], [-9.7, -6.0, 12.22], [-4.59, -4.44, 12.56], [-7.02, 0.0, 12.97], [-2.43, -1.57, 13.31], [-12.12, -7.31, 13.31], [-4.1, -1.93, 13.45], [-4.1, -6.94, 13.45], [-11.37, -6.94, 14.82], [-1.68, -1.93, 14.82], [-9.7, -7.31, 14.97], [-9.7, -1.57, 14.97], [-9.44, 0.0, 15.31], [-11.87, -4.44, 15.71], [-12.12, -6.0, 16.05], [-2.43, -2.87, 16.05], [-4.1, -6.37, 16.2], [-4.1, -2.51, 16.2], [-1.68, -2.51, 17.56], [-11.37, -6.37, 17.56], [-9.7, -2.87, 17.71], [-9.7, -6.0, 17.71], [-4.59, -4.44, 18.05], [-7.02, 0.0, 18.45], [-2.43, -1.57, 18.79], [-12.12, -7.31, 18.79], [-4.1, -1.93, 18.94], [-4.1, -6.94, 18.94], [-11.39, -6.92, 20.32], [-1.66, -1.91, 20.32], [-9.72, -7.29, 20.44], [-9.67, -1.58, 20.46], [-9.44, -8.85, 20.8], [-11.85, -4.39, 21.25], [-12.17, -5.95, 21.53], [-2.38, -2.81, 21.59], [-4.14, -6.35, 21.65], [-4.06, -2.48, 21.68], [-1.58, -2.45, 23.1], [-11.46, -6.29, 23.09], [-9.64, -2.91, 23.15], [-9.75, -6.09, 23.16], [-4.49, -4.5, 23.51], [-6.82, -8.75, 24.09], [-2.22, -1.53, 24.49], [-12.16, -7.58, 24.11], [-3.89, -2.1, 24.42], [-4.08, -7.01, 24.37], [-6.28, -2.4, 38.25], [-5.07, -4.62, 38.03], [-5.11, -0.11, 37.46], [-3.81, -2.48, 37.46], [-5.64, -3.55, 36.0], [-6.92, -1.26, 36.0], [-3.25, -3.51, 35.27], [-4.46, -1.3, 35.2], [-7.49, -0.19, 33.66], [-6.28, -2.41, 33.54], [-3.9, -2.35, 32.82], [-5.03, -0.24, 32.82], [-6.85, -1.35, 31.41], [-5.72, -3.46, 31.41], [-4.47, -1.3, 30.69], [-3.25, -3.51, 30.57], [-6.3, -2.43, 29.03], [-5.08, -4.62, 28.97], [-5.16, -0.03, 28.23], [-3.85, -2.42, 28.26], [-5.75, -3.6, 26.81], [-7.06, -1.39, 26.56], [-10.43, -7.62, 25.75], [-4.64, -1.16, 26.11], [-2.64, -0.18, 38.25], [-1.43, -2.41, 38.03], [-6.32, -6.77, 37.46], [-9.87, -0.26, 37.46], [-2.01, -1.33, 36.0], [-8.13, -7.92, 36.0], [-9.31, -1.3, 35.27], [-5.68, -7.95, 35.2], [-8.71, -6.84, 33.66], [-2.65, -0.19, 33.54], [-0.26, -0.13, 32.82], [-6.24, -6.9, 32.82], [-8.06, -8.01, 31.41], [-2.08, -1.25, 31.41], [-5.67, -7.96, 30.69], [-9.3, -1.3, 30.52], [-2.65, -0.19, 29.05], [-1.44, -2.39, 28.96], [-6.27, -6.86, 28.27], [-9.83, -0.28, 28.13], [-2.01, -1.4, 26.77], [-8.13, -7.86, 26.86], [-6.86, -5.92, 26.2], [-5.35, -7.99, 25.87], [-3.85, -6.84, 38.25], [-7.49, -0.19, 38.03], [-2.68, -4.55, 37.46], [-11.09, -6.92, 37.46], [-12.92, -7.98, 36.0], [-4.49, -5.7, 36.0], [-10.52, -7.95, 35.27], [-11.74, -5.73, 35.2], [-5.07, -4.62, 33.66], [-3.86, -6.84, 33.54], [-11.17, -6.79, 32.82], [-2.6, -4.68, 32.82], [-4.42, -5.79, 31.41], [-12.99, -7.9, 31.41], [-11.74, -5.73, 30.68], [-10.54, -7.94, 30.56], [-3.83, -6.86, 29.02], [-7.48, -0.23, 28.9], [-2.72, -4.54, 28.17], [-11.1, -6.82, 28.14], [-12.64, -8.08, 26.77], [-4.53, -5.59, 26.85], [-3.36, -3.36, 26.12], [-11.9, -5.52, 25.85], [-9.91, -4.62, 38.25], [-8.7, -6.84, 38.03], [-8.75, -2.33, 37.46], [-7.45, -4.7, 37.46], [-9.28, -5.76, 36.0], [-10.56, -3.48, 36.0], [-6.89, -5.73, 35.27], [-8.1, -3.51, 35.2], [-1.43, -2.41, 33.66], [-9.92, -4.62, 33.54], [-7.53, -4.57, 32.82], [-8.67, -2.46, 32.82], [-10.48, -3.57, 31.41], [-9.35, -5.68, 31.41], [-8.1, -3.52, 30.69], [-6.88, -5.74, 30.56], [-9.93, -4.61, 29.05], [-8.71, -6.83, 28.99], [-8.74, -2.41, 28.14], [-7.46, -4.72, 28.19], [-9.3, -5.79, 26.85], [-10.63, -3.49, 26.82], [-9.45, -1.47, 26.04], [-8.25, -3.81, 25.76]], "largest_force_eV_per_A": 0.031}, "run_times": ["structure search with the learned potential PET-MAD and D3 (236 atoms): 876 s on 16 vCPUs (AMD EPYC).", "r²SCAN+rVV10 potentials and edges of a bulk crystal in our DFT code (10 atoms): 12 s on 16 vCPUs (AMD EPYC).", "HSE06 band edges of a bulk crystal in our DFT code (10 atoms): 7 s on 16 vCPUs (AMD EPYC).", "r²SCAN+rVV10 relaxation of a slab in our DFT code, 7 runs (96 to 236 atoms): 87 to 599 s each on 16 vCPUs (AMD EPYC, Intel Xeon).", "r²SCAN+rVV10 single point of a slab in our DFT code, 3 runs (236 atoms): 293 to 458 s each on 60 vCPUs (AMD EPYC, Intel Xeon).", "r²SCAN+rVV10 single point of a slab in our DFT code, 4 runs (96 to 140 atoms): 65 to 187 s each on 16 vCPUs (AMD EPYC)."]}